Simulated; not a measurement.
{"material": "amorphous Si₂₀Te₈₀", "family": "chalcogenide glasses", "design": {"Ge": 0, "As": 0, "Sb": 0, "Si": 20, "Ga": 0, "chalcogens": {"Te": 100}}, "nominal_atomic_percent": {"Si": 20, "Te": 80.0}, "method": "One small cell of this glass, which a learned potential quenched from the melt. r²SCAN-D3 in the DFT code relaxed the atoms without spin, in a cell whose volume the potential had set, and HSE06 was run on the result. A gap lies between a cell's highest filled and lowest empty levels at Γ. The gap without tail states leaves about four orbitals per hundred atoms out of each band. The formation energy is from the elements' crystals, with no correction. The quench is many orders of magnitude faster than any real melt's, and the glass has no hydrogen or pores, so a deposited film may be denser or lighter. This composition may crystallise or unmix when it is really melted. In tests r²SCAN-D3 lowered the potential's resting cells by 20 to 75 meV/atom, so the potential's structures are approximate.", "check_against_measurements": "None of these values has been checked against measurements.", "atoms_in_the_cell": {"Si": 16, "Te": 64}, "shows_crystalline_order": false, "formation_energy_ev_per_atom": 0.053, "r2scan_gap_ev": 0.607, "r2scan_gap_without_tail_states_ev": 1.054, "hse06_gap_ev": 0.919, "hse06_gap_without_tail_states_ev": 1.437, "relaxation": {"converged": true, "steps": 37, "energy_change_ev": -2.411, "largest_force_left_ev_per_angstrom": 0.046}, "structure_from_the_learned_potential": {"cubic_cell_side_angstrom": 14.331, "positions_angstrom": {"Si": [[1.677, 9.334, 1.707], [7.113, 7.78, 2.955], [5.492, 13.708, 7.154], [2.718, 7.557, 12.791], [11.471, 1.734, 9.368], [11.929, 8.365, 8.772], [0.162, 1.269, 14.224], [8.786, 13.763, 11.022], [3.674, 9.254, 2.979], [3.937, 1.359, 9.968], [8.564, 7.627, 1.077], [11.55, 10.847, 11.086], [2.566, 6.568, 8.97], [6.069, 0.876, 13.119], [3.88, 4.707, 8.338], [12.273, 0.871, 6.016]], "Te": [[14.034, 1.376, 4.281], [11.927, 2.035, 11.807], [7.462, 6.438, 8.491], [11.452, 12.794, 5.784], [8.796, 13.362, 5.138], [1.502, 6.001, 11.197], [2.184, 0.419, 1.173], [1.202, 7.199, 0.476], [2.704, 9.943, 12.022], [8.272, 1.654, 12.131], [3.562, 2.078, 5.072], [10.858, 3.985, 8.441], [6.215, 1.326, 1.265], [9.797, 14.249, 8.781], [4.59, 4.539, 5.919], [8.095, 9.563, 13.871], [12.197, 0.762, 0.841], [5.156, 11.105, 2.131], [11.67, 7.332, 6.484], [10.489, 2.71, 5.936], [3.236, 9.677, 5.428], [0.008, 0.584, 11.81], [2.89, 13.399, 10.193], [11.635, 6.732, 10.68], [11.375, 4.25, 2.686], [1.244, 11.504, 4.58], [2.741, 3.117, 1.578], [0.692, 6.729, 7.289], [0.249, 4.013, 5.562], [13.715, 11.774, 10.2], [5.713, 0.318, 4.809], [6.55, 8.448, 11.877], [7.204, 11.876, 7.4], [6.806, 12.235, 10.545], [8.207, 6.322, 4.661], [5.882, 4.709, 9.92], [10.309, 10.852, 1.875], [6.068, 1.367, 8.618], [13.541, 0.907, 8.196], [3.892, 8.707, 9.216], [10.396, 12.555, 12.56], [14.268, 9.367, 8.728], [4.179, 2.328, 12.285], [10.147, 10.133, 9.104], [13.641, 5.597, 3.51], [1.847, 11.289, 0.067], [7.188, 10.172, 3.814], [12.13, 8.852, 12.555], [5.715, 12.707, 13.094], [4.748, 6.976, 2.717], [9.637, 1.015, 3.252], [5.037, 6.632, 13.284], [13.329, 13.218, 2.527], [0.528, 3.771, 0.022], [11.298, 4.953, 0.01], [12.684, 11.164, 0.406], [5.449, 7.772, 7.029], [14.106, 9.48, 3.384], [8.298, 13.787, 1.344], [8.529, 5.421, 14.19], [10.822, 8.11, 2.122], [2.249, 2.838, 8.812], [3.115, 12.881, 7.494], [9.228, 8.589, 5.941]]}}, "structure_relaxed_by_dft": {"cubic_cell_side_angstrom": 14.331, "positions_angstrom": {"Si": [[2.021, 9.459, 1.641], [7.313, 7.535, 3.019], [5.226, 13.726, 6.821], [2.907, 7.641, 12.678], [11.283, 1.292, 9.484], [11.924, 8.296, 8.87], [0.206, 1.406, 0.005], [8.515, 13.403, 10.808], [4.134, 9.363, 2.709], [3.705, 1.313, 9.638], [8.91, 7.184, 1.301], [11.35, 10.631, 11.257], [2.461, 6.721, 8.903], [5.898, 0.84, 12.888], [3.752, 4.807, 8.39], [12.171, 1.081, 6.04]], "Te": [[14.081, 1.537, 4.473], [11.683, 1.553, 11.958], [7.239, 6.563, 9.123], [11.118, 13.269, 5.187], [8.453, 14.089, 4.991], [1.464, 6.246, 11.174], [2.387, 0.758, 1.156], [1.583, 7.267, 0.476], [3.219, 10.095, 12.203], [8.047, 1.429, 11.659], [3.344, 2.35, 5.022], [10.543, 3.633, 8.844], [6.04, 1.711, 0.899], [9.73, 13.812, 8.669], [4.501, 4.745, 5.955], [8.816, 9.124, 13.969], [12.421, 0.669, 1.222], [5.851, 10.871, 1.701], [11.793, 7.445, 6.495], [10.58, 3.091, 6.122], [4.126, 10.102, 5.16], [0.072, 0.78, 11.904], [2.66, 13.361, 9.803], [11.712, 6.509, 10.659], [11.613, 4.807, 2.925], [1.507, 11.007, 5.243], [2.139, 3.331, 2.301], [0.844, 6.928, 7.023], [0.374, 3.878, 5.904], [13.348, 11.834, 10.416], [5.22, 0.211, 4.421], [6.892, 8.216, 11.648], [6.818, 11.843, 7.22], [6.399, 12.154, 10.226], [8.016, 6.197, 5.066], [5.63, 4.56, 10.146], [10.23, 10.52, 1.707], [5.832, 1.355, 8.298], [13.388, 0.818, 8.221], [3.783, 8.896, 9.05], [9.969, 12.308, 12.609], [14.104, 9.6, 8.869], [3.918, 2.186, 11.985], [9.926, 9.807, 9.335], [14.094, 5.663, 3.819], [1.719, 11.327, 14.278], [7.479, 9.956, 3.798], [12.395, 8.553, 12.414], [5.591, 12.733, 12.981], [4.886, 6.926, 2.615], [8.955, 2.015, 3.473], [5.28, 6.697, 13.15], [13.586, 12.658, 2.139], [0.395, 3.91, 14.314], [11.702, 4.358, 0.154], [12.707, 10.804, 0.329], [5.491, 7.852, 7.129], [0.28, 9.291, 3.435], [8.757, 1.019, 0.916], [8.811, 4.795, 0.581], [11.04, 7.762, 2.559], [1.999, 3.03, 8.827], [2.704, 13.406, 7.055], [9.161, 8.366, 6.308]]}}, "run_times": ["a learned potential's quench at 0.5 K/ps in LAMMPS, 4 melts to a run, 4 runs (400 atoms): 5,712 to 5,797 s each on 4 vCPUs (AMD EPYC).", "a learned potential's quench of 6 small cells in LAMMPS (80 atoms): 185 s on 4 vCPUs (AMD EPYC).", "r²SCAN-D3 relaxation, 6 runs (80 atoms): 389 to 1,186 s each on 16 vCPUs (AMD EPYC, Intel Xeon).", "r²SCAN-D3 single point, 6 runs (80 atoms): 29 to 65 s each on 16 vCPUs (Intel Xeon).", "HSE06 single point, 6 runs (80 atoms): 264 to 560 s each on 16 vCPUs (Intel Xeon)."]}